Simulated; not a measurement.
{"series": "Vacancies, alone or with a guest, diffusing along the Σ7 (321)[-111] symmetric tilt boundary of Si (diamond)", "what_changes": "the moving element or its charge", "about": "These values are gathered from the members' own records, and the series may have further members that aren't given here. A pair of members is compared in the methods that have both. The methods disagree on it if two put it in opposite orders, each by more than any stated margin, and it's otherwise too close to tell if one is within that margin. Signs are counted likewise. A percentage is null where the mean size is within the margin. Agreement between methods doesn't show that they're right.", "quantities": [{"quantity": "migration barrier in the easiest direction, in eV", "methods_and_checks": ["r²SCAN forms and saddles in the DFT code, from a learned potential's search, with the other methods as single points on those structures, scaled to their own lattices. They're at 0 K, with one defect in a small periodic cell. Each migration barrier counts from the lowest state in its own cell, so a boundary that binds the mover can have a higher one than the crystal and still carry more. A migration barrier leaves out the cost of forming the defect. A charged cell has no correction for its images. DD-PBE0 is a dielectric-dependent hybrid, whose share of exact exchange, 0.085, is one over r²SCAN's electronic permittivity of the host. Too few measurements could be compared to pass or fail our migration barriers in semiconductors. The mean error of r²SCAN was 1.39 eV for 5 activation energies of guests in polycrystalline Si, two of them of one guest (51% of their size, with 4 of ours too low). A dopant's measured one includes the cost of forming the defect that carries it, which a migration barrier doesn't. Counted instead from the dopant on its site, as we did only afterwards, As's two values are 30 and 33% too low."], "members": [{"member": "Ge in place of Si, with one Si vacancy, at charge 0", "r²SCAN": 2.8, "HSE06": 2.96, "DD-PBE0": 2.72, "PBEsol": 2.4}, {"member": "As in place of Si, with one Si vacancy, at charge 0", "r²SCAN": 2.82, "HSE06": 2.81, "DD-PBE0": 2.58, "PBEsol": 2.28}], "agreement": {"margin": 0.05, "all methods": {"on_each_member's_sign": {"agree": 2, "disagree": 0}, "on_each_pair's_order": {"agree": 0, "disagree": 0, "too_close_to_tell": 1}}, "HSE06 against r²SCAN": {"on_each_member's_sign": {"agree": 2, "disagree": 0}, "on_each_pair's_order": {"agree": 0, "disagree": 0, "too_close_to_tell": 1}, "mean_difference": 0.075, "mean_absolute_difference_as_percent_of_the_mean_size": 3.0, "mean_absolute_difference_in_changes_between_members_as_percent_of_their_mean_size": null}, "DD-PBE0 against r²SCAN": {"on_each_member's_sign": {"agree": 2, "disagree": 0}, "on_each_pair's_order": {"agree": 0, "disagree": 0, "too_close_to_tell": 1}, "mean_difference": -0.16, "mean_absolute_difference_as_percent_of_the_mean_size": 5.7, "mean_absolute_difference_in_changes_between_members_as_percent_of_their_mean_size": null}, "PBEsol against r²SCAN": {"on_each_member's_sign": {"agree": 2, "disagree": 0}, "on_each_pair's_order": {"agree": 0, "disagree": 0, "too_close_to_tell": 1}, "mean_difference": -0.47, "mean_absolute_difference_as_percent_of_the_mean_size": 16.7, "mean_absolute_difference_in_changes_between_members_as_percent_of_their_mean_size": null}}}, {"quantity": "segregation energy of the lowest state, in eV (negative where it's bound)", "methods_and_checks": ["r²SCAN forms and saddles in the DFT code, from a learned potential's search, with the other methods as single points on those structures, scaled to their own lattices. They're at 0 K, with one defect in a small periodic cell. Each migration barrier counts from the lowest state in its own cell, so a boundary that binds the mover can have a higher one than the crystal and still carry more. A migration barrier leaves out the cost of forming the defect. A charged cell has no correction for its images. DD-PBE0 is a dielectric-dependent hybrid, whose share of exact exchange, 0.085, is one over r²SCAN's electronic permittivity of the host. Too few measurements could be compared to pass or fail our migration barriers in semiconductors. The mean error of r²SCAN was 1.39 eV for 5 activation energies of guests in polycrystalline Si, two of them of one guest (51% of their size, with 4 of ours too low). A dopant's measured one includes the cost of forming the defect that carries it, which a migration barrier doesn't. Counted instead from the dopant on its site, as we did only afterwards, As's two values are 30 and 33% too low."], "members": [{"member": "Ge in place of Si, with one Si vacancy, at charge 0", "r²SCAN": -3.05, "HSE06": -3.24, "DD-PBE0": -2.96, "PBEsol": -2.68}, {"member": "As in place of Si, with one Si vacancy, at charge 0", "r²SCAN": -2.44, "HSE06": -2.52, "DD-PBE0": -2.31, "PBEsol": -2.12}], "agreement": {"margin": 0.05, "all methods": {"on_each_member's_sign": {"agree": 2, "disagree": 0}, "on_each_pair's_order": {"agree": 1, "disagree": 0}}, "HSE06 against r²SCAN": {"on_each_member's_sign": {"agree": 2, "disagree": 0}, "on_each_pair's_order": {"agree": 1, "disagree": 0}, "mean_difference": -0.135, "mean_absolute_difference_as_percent_of_the_mean_size": 4.9, "mean_absolute_difference_in_changes_between_members_as_percent_of_their_mean_size": 18.0}, "DD-PBE0 against r²SCAN": {"on_each_member's_sign": {"agree": 2, "disagree": 0}, "on_each_pair's_order": {"agree": 1, "disagree": 0}, "mean_difference": 0.11, "mean_absolute_difference_as_percent_of_the_mean_size": 4.0, "mean_absolute_difference_in_changes_between_members_as_percent_of_their_mean_size": 6.6}, "PBEsol against r²SCAN": {"on_each_member's_sign": {"agree": 2, "disagree": 0}, "on_each_pair's_order": {"agree": 1, "disagree": 0}, "mean_difference": 0.345, "mean_absolute_difference_as_percent_of_the_mean_size": 12.6, "mean_absolute_difference_in_changes_between_members_as_percent_of_their_mean_size": 8.2}}}, {"quantity": "migration barrier in the easiest direction less the perfect crystal's, in eV", "methods_and_checks": ["r²SCAN forms and saddles in the DFT code, from a learned potential's search, with the other methods as single points on those structures, scaled to their own lattices. They're at 0 K, with one defect in a small periodic cell. Each migration barrier counts from the lowest state in its own cell, so a boundary that binds the mover can have a higher one than the crystal and still carry more. A migration barrier leaves out the cost of forming the defect. A charged cell has no correction for its images. DD-PBE0 is a dielectric-dependent hybrid, whose share of exact exchange, 0.085, is one over r²SCAN's electronic permittivity of the host. Too few measurements could be compared to pass or fail our migration barriers in semiconductors. The mean error of r²SCAN was 1.39 eV for 5 activation energies of guests in polycrystalline Si, two of them of one guest (51% of their size, with 4 of ours too low). A dopant's measured one includes the cost of forming the defect that carries it, which a migration barrier doesn't. Counted instead from the dopant on its site, as we did only afterwards, As's two values are 30 and 33% too low."], "members": [{"member": "Ge in place of Si, with one Si vacancy, at charge 0", "r²SCAN": 2.28, "HSE06": 2.35, "DD-PBE0": 2.15, "PBEsol": 2.06}, {"member": "As in place of Si, with one Si vacancy, at charge 0", "r²SCAN": 1.68, "HSE06": 1.63, "DD-PBE0": 1.47, "PBEsol": 1.32}], "agreement": {"margin": 0.05, "all methods": {"on_each_member's_sign": {"agree": 2, "disagree": 0}, "on_each_pair's_order": {"agree": 1, "disagree": 0}}, "HSE06 against r²SCAN": {"on_each_member's_sign": {"agree": 2, "disagree": 0}, "on_each_pair's_order": {"agree": 1, "disagree": 0}, "mean_difference": 0.01, "mean_absolute_difference_as_percent_of_the_mean_size": 3.0, "mean_absolute_difference_in_changes_between_members_as_percent_of_their_mean_size": 20.0}, "DD-PBE0 against r²SCAN": {"on_each_member's_sign": {"agree": 2, "disagree": 0}, "on_each_pair's_order": {"agree": 1, "disagree": 0}, "mean_difference": -0.17, "mean_absolute_difference_as_percent_of_the_mean_size": 8.6, "mean_absolute_difference_in_changes_between_members_as_percent_of_their_mean_size": 13.3}, "PBEsol against r²SCAN": {"on_each_member's_sign": {"agree": 2, "disagree": 0}, "on_each_pair's_order": {"agree": 1, "disagree": 0}, "mean_difference": -0.29, "mean_absolute_difference_as_percent_of_the_mean_size": 14.6, "mean_absolute_difference_in_changes_between_members_as_percent_of_their_mean_size": 23.3}}}, {"quantity": "activation energy of that mover's dilute flux in the easiest direction less the perfect crystal's, in eV (with the segregation energy counted)", "methods_and_checks": ["r²SCAN forms and saddles in the DFT code, from a learned potential's search, with the other methods as single points on those structures, scaled to their own lattices. They're at 0 K, with one defect in a small periodic cell. Each migration barrier counts from the lowest state in its own cell, so a boundary that binds the mover can have a higher one than the crystal and still carry more. A migration barrier leaves out the cost of forming the defect. A charged cell has no correction for its images. DD-PBE0 is a dielectric-dependent hybrid, whose share of exact exchange, 0.085, is one over r²SCAN's electronic permittivity of the host. Too few measurements could be compared to pass or fail our migration barriers in semiconductors. The mean error of r²SCAN was 1.39 eV for 5 activation energies of guests in polycrystalline Si, two of them of one guest (51% of their size, with 4 of ours too low). A dopant's measured one includes the cost of forming the defect that carries it, which a migration barrier doesn't. Counted instead from the dopant on its site, as we did only afterwards, As's two values are 30 and 33% too low."], "members": [{"member": "Ge in place of Si, with one Si vacancy, at charge 0", "r²SCAN": -0.77, "HSE06": -0.89, "DD-PBE0": -0.81, "PBEsol": -0.62}, {"member": "As in place of Si, with one Si vacancy, at charge 0", "r²SCAN": -0.76, "HSE06": -0.88, "DD-PBE0": -0.84, "PBEsol": -0.81}], "agreement": {"margin": 0.05, "all methods": {"on_each_member's_sign": {"agree": 2, "disagree": 0}, "on_each_pair's_order": {"agree": 0, "disagree": 0, "too_close_to_tell": 1}}, "HSE06 against r²SCAN": {"on_each_member's_sign": {"agree": 2, "disagree": 0}, "on_each_pair's_order": {"agree": 0, "disagree": 0, "too_close_to_tell": 1}, "mean_difference": -0.12, "mean_absolute_difference_as_percent_of_the_mean_size": 15.7, "mean_absolute_difference_in_changes_between_members_as_percent_of_their_mean_size": null}, "DD-PBE0 against r²SCAN": {"on_each_member's_sign": {"agree": 2, "disagree": 0}, "on_each_pair's_order": {"agree": 0, "disagree": 0, "too_close_to_tell": 1}, "mean_difference": -0.06, "mean_absolute_difference_as_percent_of_the_mean_size": 7.8, "mean_absolute_difference_in_changes_between_members_as_percent_of_their_mean_size": null}, "PBEsol against r²SCAN": {"on_each_member's_sign": {"agree": 2, "disagree": 0}, "on_each_pair's_order": {"agree": 0, "disagree": 0, "too_close_to_tell": 1}, "mean_difference": 0.05, "mean_absolute_difference_as_percent_of_the_mean_size": 13.1, "mean_absolute_difference_in_changes_between_members_as_percent_of_their_mean_size": null}}}]}